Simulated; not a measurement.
{"property": "capture of carriers at a defect's level", "host": "4H-SiC", "formula": "SiC", "space_group": "P6_3mc", "defect": "P on a site of Si next to P on a site of Si", "symbol": "P_Si–P_Si", "level": "(+2/+1)", "method": "Every value is calculated by DFT, and not measured, in a plane-wave PAW program. The cell has 160 sites, on r²SCAN's lattice. Each charge's start came from a search of many sites, shapes and spins in r²SCAN and HSE06, on an earlier build. HSE06 relaxed those starts. To find two states that a downhill path joins, one charge's structure is then given the other charge and relaxed. There is no spin–orbit coupling, dispersion term, vibrational entropy or narrowing of the gap by vibrations.", "no_result_in_HSE06": "P_Si–P_Si(+1) has a carrier that is spread over the cell. When the lowest P_Si–P_Si(+2) was given an electron, a carrier stayed spread over the cell as it relaxed. No two localised states with their level in the gap were obtained. So it has no curves, which doesn't show that the real defect lacks this level.", "run_times": ["HSE06 relaxation and search for lower electronic states in the DFT code, 3 runs (160 atoms): 24 to 28 s each on one H100."]}